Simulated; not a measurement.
{"title": "Mo dissolved in Ti₂AlC", "series": ["Guests in Ti₂AlC, between the sites", "Guests in Ti₂AlC, on the Al site", "Guests in Ti₂AlC, on the Ti site", "Mo in conducting carbides, between the sites", "Mo in conducting carbides, on a metal's site"], "method": "Plane-wave PAW DFT in our DFT code, in a neutral periodic cell of the ideal crystal, of fixed size, at 0 K, with no zero-point energy or spin–orbit coupling. The learned potential PET-OMat-S 1.0 proposed starting structures, and gives none of the values. r²SCAN relaxed them with quicker settings: a 2×2×2 k-mesh, a smearing of 0.2 eV, coarser grids, larger cores for a host's late metals, and plane waves that fade out around 390 eV. r²SCAN's energies are single points at those structures, on a 6×6×5 mesh (interpolated from a coarser one) with that cutoff at 450 eV and a search for lower electronic and magnetic states, and are extrapolated from a smearing of 0.1 eV to none. PBEsol, RPBE and optB86b-vdW gave single points on the coarse mesh, with spin only where r²SCAN has moments and with those structures stretched to each one's own lattice, and take r²SCAN's correction for the mesh.", "definitions": "A solution energy is that of putting one guest atom in the crystal, and is positive where that costs energy. The guest comes from body-centred cubic Mo. A removed host atom joins its own pure element (hexagonal close-packed Ti; face-centred cubic Al; diamond), so energies for different sites aren't for one equilibrium. A relaxation volume is by how much the defect would swell the crystal at a fixed shape (which the bulk modulus also assumes), from the cell's pressure. The strain energy is roughly what that swelling would take off the solution energy, and hasn't been taken off.", "known_errors": "These solution energies haven't been checked against measurements. In tests, a final mesh 1.6 times as dense moved 9 solution energies by 0.03 eV on average (0.9% of their size, and 0.06 eV at most). Cells of twice the size moved 15 solution energies by 0.05 eV on average (1.4% of their size, and 0.19 eV at most). VASP in our DFT code's place moved 9 solution energies by 0.01 eV on average (0.3% of their size, and 0.03 eV at most).", "host": {"name": "Ti₂AlC", "structure": "layered MAX phase", "space_group": "P6_3/mmc (194)", "r²SCAN lattice constants, Å": [3.055, 3.055, 13.717], "r²SCAN bulk modulus, GPa": 147, "supercell": "128 sites, at least 12.22 Å from their images", "formation energy, eV per atom": {"r²SCAN": -0.83, "PBEsol": -0.77, "RPBE": -0.74, "optB86b-vdW": -0.77}, "r²SCAN mean Bader charges, e": {"Ti": 1.45, "Al": -0.82, "C": -2.07}}, "sites": {"on the Ti site": {"solution energy, eV": {"against pure Ti": {"r²SCAN": 0.75, "PBEsol": 0.56, "RPBE": 0.59, "optB86b-vdW": 0.62}}, "agreement": "r²SCAN, PBEsol, RPBE and optB86b-vdW put it from 0.56 to 0.75 eV, a spread of 25% of r²SCAN's value.", "in r²SCAN": {"guest's nearest atoms' distances, Å": {"C": [2.11, 2.11, 2.11]}, "guest's Bader charge, e": 0.44, "guest's Bader volume, Å³": 16.8, "guest's moment, μB": 0.0, "relaxation volume, Å³": -2.7, "those distances in the perfect crystal, Å": {"C": [2.1, 2.1, 2.1]}, "guest's distance from the site, Å": 0.0, "largest move of a host atom, Å": 0.04, "strain energy of the fixed cell, eV": 0.0, "atoms around the guest (x y z from it, Å)": "C 0.00 1.76 1.15; C 1.53 -0.88 1.15; C -1.53 -0.88 1.15; Al -1.50 0.86 -2.26; Al 1.50 0.86 -2.26; Al 0.00 -1.74 -2.26; Ti -1.53 0.88 2.29; Ti 1.53 0.88 2.29; Ti 0.00 -1.77 2.29; Ti -3.06 0.00 -0.01; Ti -1.53 2.65 -0.01; Ti -1.53 -2.65 -0.01; Ti 3.06 0.00 -0.01; Ti 1.53 -2.65 -0.01; Ti 1.53 2.65 -0.01"}}, "on the Al site": {"solution energy, eV": {"against pure Al": {"r²SCAN": 2.11, "PBEsol": 2.12, "RPBE": 2.05, "optB86b-vdW": 2.05}}, "agreement": "r²SCAN, PBEsol, RPBE and optB86b-vdW put it from 2.05 to 2.12 eV, a spread of 3% of r²SCAN's value.", "in r²SCAN": {"guest's nearest atoms' distances, Å": {"Ti": [2.76, 2.76, 2.78, 2.78, 3.06, 3.06], "Al": [2.82, 2.83, 3.04, 3.06, 3.23, 3.25]}, "guest's Bader charge, e": -1.41, "guest's Bader volume, Å³": 26.5, "guest's moment, μB": 0.03, "relaxation volume, Å³": -3.3, "those distances in the perfect crystal, Å": {"Ti": [2.89, 2.89, 2.89, 2.89, 2.89, 2.89], "Al": [3.05, 3.05, 3.05, 3.05, 3.05, 3.05]}, "guest's distance from the site, Å": 0.31, "largest move of a host atom, Å": 0.09, "strain energy of the fixed cell, eV": 0.0, "atoms around the guest (x y z from it, Å)": "Ti 0.27 1.57 2.25; Ti 0.27 1.57 -2.25; Ti -1.24 -1.05 2.25; Ti -1.24 -1.05 -2.25; Al -1.25 2.53 0.00; Al -2.82 -0.22 0.00; Al 1.77 2.47 0.00; Ti 1.77 -1.04 2.27; Ti 1.77 -1.04 -2.27; Al -1.27 -2.79 0.00; Al 3.23 -0.15 0.00; Al 1.73 -2.75 0.00"}}, "added, as an interstitial": {"solution energy, eV": {"r²SCAN": 2.23, "PBEsol": 2.28, "RPBE": 2.2, "optB86b-vdW": 2.16}, "agreement": "r²SCAN, PBEsol, RPBE and optB86b-vdW put it from 2.16 to 2.28 eV, a spread of 5% of r²SCAN's value.", "in r²SCAN": {"form": "The guest lies off the sites, 0.97 Å from the nearest. Empty or shared sites: Al (1.0 Å from the guest), Al (3.5 Å from the guest). An atom of Al (2.4 Å from the guest) lies off the sites, 2.4 Å from an atom of Al. An atom of Al (4.2 Å from the guest) lies off the sites, 2.45 Å from an atom of Al.", "guest's nearest atoms' distances, Å": {"Al": [2.43, 2.52, 2.69, 2.82], "Ti": [2.61, 2.61, 2.85, 2.85]}, "guest's moment, μB": 0.0, "relaxation volume, Å³": 11.2, "atoms around the guest (x y z from it, Å)": "Al 1.71 -1.73 0.00; Al -1.45 2.05 0.00; Ti -1.25 -0.03 -2.29; Ti -1.25 -0.03 2.29; Al 1.94 1.86 0.00; Al -2.69 -0.85 0.00; Ti 1.80 -0.03 2.21; Ti 1.80 -0.03 -2.21; Ti 0.29 2.58 -2.26; Ti 0.29 2.58 2.26; Ti 0.28 -2.67 2.25; Ti 0.28 -2.67 -2.25", "strain energy of the fixed cell, eV": 0.03}}}, "run_times": ["r²SCAN relaxation of the perfect supercell, in our DFT code (128 atoms): 74 s on 16 vCPUs (AMD EPYC).", "r²SCAN single points at the full cutoff, on the fine mesh with a search for lower electronic states, and on the coarse mesh, in our DFT code, 7 runs (128 to 129 atoms): 404 to 1,783 s each on 32 vCPUs (AMD EPYC, AMD EPYC 9755, Intel Xeon).", "single points in PBEsol, RPBE, optB86b-vdW, in our DFT code, 4 runs (128 to 129 atoms): 131 to 1,290 s each on 8 vCPUs (AMD EPYC, Intel Xeon).", "relaxations of a reference crystal or molecule in each functional, in our DFT code, 10 runs (1 to 8 atoms): 5 to 40 s each on 8 vCPUs (AMD EPYC).", "a search for single sites' forms with the learned potential PET-OMat-S 1.0, which only proposes structures, 2 runs (128 atoms): 71 to 95 s each on 4 vCPUs (AMD EPYC).", "r²SCAN relaxations of one site, in our DFT code, 2 runs (128 atoms): 327 to 1,094 s each on 8 vCPUs (AMD EPYC, Intel Xeon).", "a search for forms and paths with the learned potential PET-OMat-S 1.0, which only proposes structures, 2 runs (129 atoms): 1,827 to 3,568 s each on 8 vCPUs (AMD EPYC).", "a stretch of the search for the lowest path, which is many r²SCAN relaxations and elastic bands, in our DFT code, 7 runs (129 atoms): 5 to 4,250 s each on 16 vCPUs (AMD EPYC, Intel Xeon).", "single points in HSE06, in our DFT code (129 atoms): 2,293 s on 32 vCPUs (AMD EPYC 9755)."]}